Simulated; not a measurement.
{"formula": "SnSbBS4", "space_group": "P2_1", "property": "orbital make-up of the electronic states", "method": {"name": "r²SCAN+rVV10, with Löwdin's projections of the states", "program": "our DFT code", "known_error": "In our tests on 61 crystals, our DFT code and VASP agreed within 0.05 eV on a centre and 1 point on a share nine times in ten, but another choice of orbitals often changes a share by 10 to 60% of itself, and typically moves a centre by 0.1 eV, or by 0.3 for an early metal's d and 0.7 for a metal's p."}, "notes": ["Our DFT code projects the states on free atoms' orbitals, made orthogonal by Löwdin's method, and our own script averages over energy, so counts and shares are approximate.", "A shell's centre is the mean energy of the middle 80% of its filled states, over all its element's atoms, and its marks are the means around their 10% and 90% points. Its count includes its share of the bonds, so a formally empty shell has one too.", "Energies are from the valence-band top, and states are counted down to −17 eV. A shell may have gaps between its marks, so its centre is a mean and needn't be a level. Weight in a distant band can pull a mark far out, and the centre too.", "The shares of the highest filled and the lowest empty state are means over any states that are degenerate with them. Those within 0.3 eV can differ, since a flatter band nearby can outweigh that state.", "The rest of the states lies in shells that aren't named, such as most elements' outer s, or in no orbital, as between the atoms.", "These states are calculated without spin–orbit coupling, which would split Sb 5p and Sn 5p.", "The remaining notes are on the crystal's structure and ground state.", "The gap in r²SCAN+rVV10 is typically 20 to 30% too narrow, by our tests."], "structure": {"cell": {"a": 5.976, "b": 6.22, "c": 9.264, "beta": 108.03}, "sites": [["Sn", "2a", 0.2311, 0, 0.4376], ["Sb", "2a", 0.1975, 0.9277, 0.8389], ["B", "2a", 0.3386, 0.4254, 0.8007], ["S", "2a", 0.0586, 0.4209, 0.8367], ["S", "2a", 0.0884, 0.411, 0.4205], ["S", "2a", 0.4872, 0.1786, 0.7814], ["S", "2a", 0.4945, 0.6712, 0.7931]], "relaxed_in": "r²SCAN+rVV10", "starting_structure": "a guess, made by putting other elements into another crystal's structure, and relaxing or resizing it with learned potentials"}, "values": {"filled_shells": {"Sn 5s": {"electrons_per_atom": 1.8, "centre_eV": -5.12, "lower_mark_eV": -8.6, "upper_mark_eV": -0.6}, "Sn 5p": {"electrons_per_atom": 1.7, "centre_eV": null, "lower_mark_eV": null, "upper_mark_eV": -0.8}, "Sb 5s": {"electrons_per_atom": 1.8, "centre_eV": -8.12, "lower_mark_eV": -13.3, "upper_mark_eV": -1.8}, "Sb 5p": {"electrons_per_atom": 2.4, "centre_eV": null, "lower_mark_eV": null, "upper_mark_eV": -1.4}, "B 2p": {"electrons_per_atom": 2.3, "centre_eV": null, "lower_mark_eV": null, "upper_mark_eV": -2.3}, "S 3p": {"electrons_per_atom": 4.5, "centre_eV": -2.89, "lower_mark_eV": -6.4, "upper_mark_eV": -0.9}}, "shares_within_0.3_eV_of_the_valence_band_top_percent": {"S 3p": 58, "Sn 5s": 21, "Sn 5p": 14, "Sb 5s": 2, "Sb 5p": 2, "B 2p": 1, "the rest": 2}, "shares_within_0.3_eV_of_the_conduction_band_bottom_percent": {"Sb 5p": 29, "S 3p": 20, "B 2p": 19, "Sn 5p": 18, "Sn 5s": 1, "the rest": 13}, "shares_of_the_highest_filled_state_percent": {"S 3p": 58, "Sn 5s": 21, "Sn 5p": 14, "Sb 5s": 2, "Sb 5p": 1, "the rest": 3}, "shares_of_the_lowest_empty_state_percent": {"B 2p": 34, "S 3p": 19, "Sn 5p": 18, "Sb 5p": 16, "the rest": 13}}, "ground_state": {"method": "r²SCAN+rVV10", "program": "our DFT code", "energy_above_hull_meV_per_atom": 0, "magnetic_order": "none"}, "notes_on_the_results": {"notes": ["Part of Sn 5p lies far down, among the s bands, which pull its lower mark down to −12.3 eV, and can pull its centre too, which comes out at −3.77 eV, so neither is given as a value.", "Part of Sb 5p lies far down, among the s bands, which pull its lower mark down to −11.4 eV, and can pull its centre too, which comes out at −3.94 eV, so neither is given as a value.", "Part of B 2p lies far down, among the s bands, which pull its lower mark down to −13.3 eV, and can pull its centre too, which comes out at −6.85 eV, so neither is given as a value."]}, "run_times": {"this_property": ["Our DFT code, r²SCAN+rVV10 single point with density of states (14 atoms, 60 k-points, 630-point k-mesh for the density of states): 57 s on 16 vCPUs (AMD EPYC)."]}}